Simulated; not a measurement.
{"series": "Thermal ALD on ε-TaN(10-11) with NH3", "what_changes": "the metal's precursor", "about": "These values are gathered from the members' own records, and the series may have further members that aren't given here. A pair of members is compared in the methods that have both. The methods disagree on it if two put it in opposite orders, each by more than any stated margin, and it's otherwise too close to tell if one is within that margin. Signs are counted likewise. A percentage is null where the mean size is within the margin. Agreement between methods doesn't show that they're right.", "quantities": [{"quantity": "the lowest temperature at which the film grows, limited or not, in K", "methods_and_checks": ["Our own mean-field simulations of thermal ALD on one face of the film, every 25 °C from 50 to 650 °C, with rate constants from plane-wave DFT: rev-vdW-DF2's structures and vibrations, and each functional's single points. Doses are 10 Pa of the precursor for 2 s and 100 Pa of each co-reactant for 10 s. optB88-vdW is close kin to rev-vdW-DF2, and RPBE has no dispersion, which can give a molecule a false barrier to landing. The model has only the film's own surface and buries free carbon only where a quantity says so, so it can miss the decomposition that ends a real window. It assumes that by-products never return, so that an uphill cycle can run, that a dose of Si or B limits itself, and that just one layer of a compound film can react in a cycle, and mixes freely. It also assumes that H and a co-reactant's own species don't crowd the precursor's, though in DFT's layers they do. Many windows rest on that, so a note gives rev-vdW-DF2's value with shared crowding where it differs. Each cycle has its own list of steps, whose choice can change a carbon-bearing precursor's growth hundreds of times, and decide whether there is any. A full layer can jam, since a step's products need their whole size in it, which can give a false lack of growth. Growth can be very sensitive to those sizes: making one residue 7% smaller cut one cycle's a hundredfold, and giving fragments that differ only in H their own sizes, in place of one, moved some onsets by over 200 K, in several functionals alike. Growth counts as the film's where it's near its composition, the precursor doesn't go on depositing with its residues, and no one foreign solid stays favoured, with over one atom a nm² of its foreign elements on the face, through all the doses (in unlimited growth, the precursor's) of the last cycle, or of most of the last ones where they swing. One usually is after some dose, so a real film may be impure. Growth doesn't count as self-limited where a longer dose of the precursor, or of a co-reactant with Al or Zn, was found to raise the deposit steeply, to several layers. All four functionals put every checked deposition from a halide, a carbonyl or RuO4 too far uphill, by about half of its enthalpy's mean size, so a lack of growth, or etching, may be false even where they agree. This model missed our pass mark against published processes (70% of each outcome right, and temperatures within 50 K, better than guessing their median and 75% in order). So did an earlier version, whose cases guided its changes. It ran at its own doses, on flat faces, and is fitted to no case, but wasn't built blind to any. Growth counted, self-limited or not, at any temperature that the paper tried, unless one foreign solid stayed favoured. The figures are rev-vdW-DF2's. Its new cases are too few for a pass. Of 6 processes that grew the metal, it grew it in 3, but all of those are just old cases with one more dose. In 6 that grew an oxide or a nitride, it grew no metal, but nothing else either. For 7 precursors, its temperatures of decomposition were a mean 219 K from the published ones (42% of the absolute temperature; +162 K with its sign), or 120 K (23%; +40 K) if their carbon can become graphite, against 85 K for guessing their median. Many of the published ones are only upper bounds, and one is disputed. On the old cases, which are no test of the changes, it grew the metal in 19 of the 24 that did (RPBE in 4, and rev-vdW-DF2 in 2 if every adsorbate crowds every other), and wrongly in 3 of the 11 that didn't. It was off by 78 K (16%; +58 K) in 18 lowest reported temperatures of growth, against 47 K for guessing, and by 267 K (50%; +255 K) in 8 of decomposition, or 126 K (24%; +37 K) with graphite, against 86 K. Temperatures outside 50 to 650 °C count as those ends, and without graphite 9 of the 15 precursors didn't decompose below 650 °C. Most of the processes that grew the metal burn the ligands of Ru, Rh or Ir, and none confirms the model's growth from a chloride, or of a silicide or an aluminide. The model also missed our pass mark on published processes for Co, Cu, Ni, Pt, W and four nitrides, with no silicide or aluminide among them. They were listed beforehand, but the model was then changed after runs on closely related cycles, and a few weren't calculated. In rev-vdW-DF2 it grew the metal in 13 of 15 that did (7 if every adsorbate crowds every other, and 4 in RPBE), though two of those were only a Cu precursor's own decomposition. The count stayed at 13 until more of nitrogen's steps were added, which made it 14, but that came after these results had been seen, so the gain is no test. It grew the metal in just 2 of 12 more that had been set aside as poorer tests. It grew a conducting nitride in 2 of 10 that did, and only from 450 °C. Of 28 that gave an oxide, another nitride or nothing, it wrongly grew the conductor in 11 (4 with that crowding), and nothing in 14. With O₂ or O₃ as the only co-reactant, all 12 processes of Co, Cu, Ni and W really gave oxides, but it gave the metal in 7. It was off by a mean 122 K (23% of the absolute temperature; +89 K with its sign) in 11 lowest reported temperatures of growth, most of all on the nitrides, against 79 K for guessing their median. In 11 temperatures of decomposition, many only bounds and none on Cu or Ni, it was off by 264 K (51%; +264 K), or 135 K (26%; +84 K) with graphite, against 66 K. Those figures count as 650 °C the 2 that didn't grow below that, and the 7 that didn't decompose (1 with graphite)."], "members": [{"member": "Ta((CH3)3CN)(N(CH3)2)3", "note": "With shared crowding, 923 K. The cycles already deposit from 773 K in rev-vdW-DF2 (solid C), 798 K in r²SCAN+rVV10 (solid C) and 773 K in optB88-vdW (solid C), and only the favouring of that solid keeps this from counting. How much of it would form wasn't calculated. On a nitride the model has only some of the states through which a real cycle may run, and the metal has to lose its halogens and organic ligands before it joins the film. That can decide the outcome, so a lack of growth may be false. At 500 °C in RPBE the deposit has over 1.25 N for each Ta, so it's partly or wholly a higher nitride, though within 9 at.% of TaN. The precursor's carbon has no sink in the model's main runs, so any that stays shuts the face, and limits the growth by assumption. A lack of deposition by the precursor alone, or a window's upper end, is therefore no sign that it's stable. In the other limit, if its carbon can also become graphite with no barrier, which may be too easy, the precursor alone first goes on depositing at 275 °C in rev-vdW-DF2. Only bare C atoms and chains become graphite, so any other fragments can jam the face, and delay that by over 100 K. In rev-vdW-DF2 at 325 to 400 °C a dose converts or removes nearly all of the main solid in the one layer within reach, so with a deeper reach it might go on.", "rev-vdW-DF2": 823.0, "r²SCAN+rVV10": 873.0, "optB88-vdW": 848.0, "RPBE": 773.0}, {"member": "Ta(CH3)3Cl2", "note": "None up to 923 K in RPBE. With shared crowding, none. The cycles already deposit from 598 K in rev-vdW-DF2 (solid C), 698 K in r²SCAN+rVV10 (solid C) and 798 K in optB88-vdW (solid C), and only the favouring of that solid keeps this from counting. How much of it would form wasn't calculated. On a nitride the model has only some of the states through which a real cycle may run, and the metal has to lose its halogens and organic ligands before it joins the film. That can decide the outcome, so a lack of growth may be false. In rev-vdW-DF2 a deposit of another composition grows at 300 °C, which doesn't count as the film. At 300 °C the solids gain 1.5 N for each Ta. Any metal from the precursor by itself grows at this compound face's rates, though it would soon cover the face, so such growth may be false. The precursor's carbon has no sink in the model's main runs, so any that stays shuts the face, and limits the growth by assumption. A lack of deposition by the precursor alone, or a window's upper end, is therefore no sign that it's stable. In the other limit, if its carbon can also become graphite with no barrier, which may be too easy, the precursor alone first goes on depositing at 300 °C in rev-vdW-DF2. Only bare C atoms and chains become graphite, so any other fragments can jam the face, and delay that by over 100 K. Growth counts as self-limited at 450 to 650 °C in rev-vdW-DF2; 500 to 650 °C in r²SCAN+rVV10; 425 to 650 °C in optB88-vdW, though it's unlimited at a lower temperature. Only thresholds tell the two apart, so it may still rise in step with the dose. In rev-vdW-DF2 at 325 to 400 °C a dose converts or removes nearly all of the main solid in the one layer within reach, so with a deeper reach it might go on.", "rev-vdW-DF2": 848.0, "r²SCAN+rVV10": 873.0, "optB88-vdW": 848.0}, {"member": "Ta(CH3O)5", "note": "None up to 923 K in rev-vdW-DF2, r²SCAN+rVV10 and optB88-vdW. With shared crowding, 773 K. On a nitride the model has only some of the states through which a real cycle may run, and the metal has to lose its halogens and organic ligands before it joins the film. That can decide the outcome, so a lack of growth may be false. In rev-vdW-DF2 a deposit of another composition grows at 225 to 325 °C, which doesn't count as the film. At 225 °C the solids gain 1.7 N for each Ta. Any metal from the precursor by itself grows at this compound face's rates, though it would soon cover the face, so such growth may be false. The precursor's carbon has no sink in the model's main runs, so any that stays shuts the face, and limits the growth by assumption. A lack of deposition by the precursor alone, or a window's upper end, is therefore no sign that it's stable. In the other limit, if its carbon can also become graphite with no barrier, which may be too easy, the precursor alone first goes on depositing at 250 °C in rev-vdW-DF2. Only bare C atoms and chains become graphite, so any other fragments can jam the face, and delay that by over 100 K. In rev-vdW-DF2 at 300 to 375 °C a dose converts or removes nearly all of the main solid in the one layer within reach, so with a deeper reach it might go on.", "RPBE": 823.0}, {"member": "Ta(N(CH3)2)5", "note": "None up to 923 K in rev-vdW-DF2, r²SCAN+rVV10, optB88-vdW and RPBE. With shared crowding, 698 K. On a nitride the model has only some of the states through which a real cycle may run, and the metal has to lose its halogens and organic ligands before it joins the film. That can decide the outcome, so a lack of growth may be false. The precursor's carbon has no sink in the model's main runs, so any that stays shuts the face, and limits the growth by assumption. A lack of deposition by the precursor alone, or a window's upper end, is therefore no sign that it's stable. In the other limit, if its carbon can also become graphite with no barrier, which may be too easy, the precursor alone first goes on depositing at 525 °C in rev-vdW-DF2. Only bare C atoms and chains become graphite, so any other fragments can jam the face, and delay that by over 100 K. In rev-vdW-DF2 at 325 to 400 °C a dose converts or removes nearly all of the main solid in the one layer within reach, so with a deeper reach it might go on."}, {"member": "TaBr5", "note": "None up to 923 K in rev-vdW-DF2, r²SCAN+rVV10, optB88-vdW and RPBE. With shared crowding, 823 K. On a nitride the model has only some of the states through which a real cycle may run, and the metal has to lose its halogens and organic ligands before it joins the film. That can decide the outcome, so a lack of growth may be false. In rev-vdW-DF2 at 325 to 400 °C a dose converts or removes nearly all of the main solid in the one layer within reach, so with a deeper reach it might go on."}, {"member": "TaCl5", "note": "None up to 923 K in optB88-vdW and RPBE. With shared crowding, 723 K. On a nitride the model has only some of the states through which a real cycle may run, and the metal has to lose its halogens and organic ligands before it joins the film. That can decide the outcome, so a lack of growth may be false. At 325 °C in rev-vdW-DF2; 425 °C in r²SCAN+rVV10 the deposit has over 1.25 N for each Ta, so it's partly or wholly a higher nitride, though within 9 at.% of TaN. In rev-vdW-DF2 at 375 °C more of the metal goes into Ta5N6 than into TaN. It counts as the film because the whole deposit is within 9 at.% of its composition. In rev-vdW-DF2 at 325 to 400 °C a dose converts or removes nearly all of the main solid in the one layer within reach, so with a deeper reach it might go on.", "rev-vdW-DF2": 598.0, "r²SCAN+rVV10": 698.0}, {"member": "TaCp(CO)4", "note": "None up to 923 K in RPBE. With shared crowding, none. The cycles already deposit from 773 K in rev-vdW-DF2 (solid C) and 748 K in optB88-vdW (solid C), and only the favouring of that solid keeps this from counting. How much of it would form wasn't calculated. On a nitride the model has only some of the states through which a real cycle may run, and the metal has to lose its halogens and organic ligands before it joins the film. That can decide the outcome, so a lack of growth may be false. As the precursor lands, a ligand already lets go of much of its hold on the metal, so its binding includes that, and its first barriers aren't those of the whole molecule. Whether a search finds such a form is partly chance, and can make similar precursors' binding differ by over 2 eV. The precursor's carbon has no sink in the model's main runs, so any that stays shuts the face, and limits the growth by assumption. A lack of deposition by the precursor alone, or a window's upper end, is therefore no sign that it's stable. In the other limit, if its carbon can also become graphite with no barrier, which may be too easy, the precursor alone first goes on depositing at 600 °C in rev-vdW-DF2. Only bare C atoms and chains become graphite, so any other fragments can jam the face, and delay that by over 100 K. In rev-vdW-DF2 at 375 to 400 °C a dose converts or removes nearly all of the main solid in the one layer within reach, so with a deeper reach it might go on.", "rev-vdW-DF2": 898.0, "r²SCAN+rVV10": 823.0, "optB88-vdW": 898.0}, {"member": "TaF5", "note": "None up to 923 K in RPBE. With shared crowding, 673 K. On a nitride the model has only some of the states through which a real cycle may run, and the metal has to lose its halogens and organic ligands before it joins the film. That can decide the outcome, so a lack of growth may be false. Whether the film grows up to 400 °C in rev-vdW-DF2 is reversed if a metal atom can join or leave the film with one halogen, as at a kink. In rev-vdW-DF2 at 350 to 400 °C a dose converts or removes nearly all of the main solid in the one layer within reach, so with a deeper reach it might go on.", "rev-vdW-DF2": 698.0, "r²SCAN+rVV10": 723.0, "optB88-vdW": 748.0}, {"member": "TaH3Cp2", "note": "None up to 923 K in RPBE. With shared crowding, none. The cycles already deposit from 773 K in rev-vdW-DF2 (solid C) and 748 K in optB88-vdW (solid C), and only the favouring of that solid keeps this from counting. How much of it would form wasn't calculated. On a nitride the model has only some of the states through which a real cycle may run, and the metal has to lose its halogens and organic ligands before it joins the film. That can decide the outcome, so a lack of growth may be false. As the precursor lands, a ligand already lets go of much of its hold on the metal, so its binding includes that, and its first barriers aren't those of the whole molecule. Whether a search finds such a form is partly chance, and can make similar precursors' binding differ by over 2 eV. The precursor's carbon has no sink in the model's main runs, so any that stays shuts the face, and limits the growth by assumption. A lack of deposition by the precursor alone, or a window's upper end, is therefore no sign that it's stable. In the other limit, if its carbon can also become graphite with no barrier, which may be too easy, the precursor alone first goes on depositing at 650 °C in rev-vdW-DF2. Only bare C atoms and chains become graphite, so any other fragments can jam the face, and delay that by over 100 K. In rev-vdW-DF2 at 350 to 400 °C a dose converts or removes nearly all of the main solid in the one layer within reach, so with a deeper reach it might go on.", "rev-vdW-DF2": 923.0, "r²SCAN+rVV10": 823.0, "optB88-vdW": 923.0}, {"member": "TaI5", "note": "With shared crowding, 773 K. On a nitride the model has only some of the states through which a real cycle may run, and the metal has to lose its halogens and organic ligands before it joins the film. That can decide the outcome, so a lack of growth may be false. At 450 °C in r²SCAN+rVV10; 425 to 450 °C in optB88-vdW; 500 °C in RPBE the deposit has over 1.25 N for each Ta, so it's partly or wholly a higher nitride, though within 9 at.% of TaN. TaI4 leaves as fast as its vapour pressure in the model allows at 150 °C in rev-vdW-DF2; 200 to 225 °C in optB88-vdW. That rate is an upper bound, and the pressure can be several powers of ten off, so any etching, onset or end of growth there is unsure. In rev-vdW-DF2 TaI5's dose is over 10,000 times its vapour pressure at 50 °C, so it would probably just condense there. The model doesn't let it, so any growth there may be false. In rev-vdW-DF2 at 375 °C more of the metal goes into Ta5N6 than into TaN. It counts as the film because the whole deposit is within 9 at.% of its composition. In rev-vdW-DF2 at 325 to 400 °C a dose converts or removes nearly all of the main solid in the one layer within reach, so with a deeper reach it might go on.", "rev-vdW-DF2": 623.0, "r²SCAN+rVV10": 723.0, "optB88-vdW": 698.0, "RPBE": 773.0}], "agreement": {"margin": 25.0, "all methods but RPBE": {"on_each_member's_sign": {"agree": 7, "disagree": 0}, "on_each_pair's_order": {"agree": 12, "disagree": 4, "too_close_to_tell": 5}}, "all methods": {"on_each_member's_sign": {"agree": 7, "disagree": 0}, "on_each_pair's_order": {"agree": 11, "disagree": 4, "too_close_to_tell": 6}}, "r²SCAN+rVV10 against rev-vdW-DF2": {"on_each_member's_sign": {"agree": 7, "disagree": 0}, "on_each_pair's_order": {"agree": 12, "disagree": 4, "too_close_to_tell": 5}, "mean_difference": 17.9, "mean_absolute_difference_as_percent_of_the_mean_size": 8.8, "mean_absolute_difference_in_changes_between_members_as_percent_of_their_mean_size": 58.2}, "optB88-vdW against rev-vdW-DF2": {"on_each_member's_sign": {"agree": 6, "disagree": 0}, "on_each_pair's_order": {"agree": 13, "disagree": 0, "too_close_to_tell": 2}, "mean_difference": 25.0, "mean_absolute_difference_as_percent_of_the_mean_size": 3.1, "mean_absolute_difference_in_changes_between_members_as_percent_of_their_mean_size": 25.9}, "RPBE against rev-vdW-DF2": {"on_each_member's_sign": {"agree": 2, "disagree": 0}, "on_each_pair's_order": {"agree": 0, "disagree": 0, "too_close_to_tell": 1}, "mean_difference": 50.0, "mean_absolute_difference_as_percent_of_the_mean_size": 13.8, "mean_absolute_difference_in_changes_between_members_as_percent_of_their_mean_size": 100.0}}}, {"quantity": "the lowest temperature at which the precursor by itself goes on depositing its metal, or a carbide, nitride, oxide or phosphide of it, in K", "methods_and_checks": ["Our own mean-field simulations of thermal ALD on one face of the film, every 25 °C from 50 to 650 °C, with rate constants from plane-wave DFT: rev-vdW-DF2's structures and vibrations, and each functional's single points. Doses are 10 Pa of the precursor for 2 s and 100 Pa of each co-reactant for 10 s. optB88-vdW is close kin to rev-vdW-DF2, and RPBE has no dispersion, which can give a molecule a false barrier to landing. The model has only the film's own surface and buries free carbon only where a quantity says so, so it can miss the decomposition that ends a real window. It assumes that by-products never return, so that an uphill cycle can run, that a dose of Si or B limits itself, and that just one layer of a compound film can react in a cycle, and mixes freely. It also assumes that H and a co-reactant's own species don't crowd the precursor's, though in DFT's layers they do. Many windows rest on that, so a note gives rev-vdW-DF2's value with shared crowding where it differs. Each cycle has its own list of steps, whose choice can change a carbon-bearing precursor's growth hundreds of times, and decide whether there is any. A full layer can jam, since a step's products need their whole size in it, which can give a false lack of growth. Growth can be very sensitive to those sizes: making one residue 7% smaller cut one cycle's a hundredfold, and giving fragments that differ only in H their own sizes, in place of one, moved some onsets by over 200 K, in several functionals alike. Growth counts as the film's where it's near its composition, the precursor doesn't go on depositing with its residues, and no one foreign solid stays favoured, with over one atom a nm² of its foreign elements on the face, through all the doses (in unlimited growth, the precursor's) of the last cycle, or of most of the last ones where they swing. One usually is after some dose, so a real film may be impure. Growth doesn't count as self-limited where a longer dose of the precursor, or of a co-reactant with Al or Zn, was found to raise the deposit steeply, to several layers. All four functionals put every checked deposition from a halide, a carbonyl or RuO4 too far uphill, by about half of its enthalpy's mean size, so a lack of growth, or etching, may be false even where they agree. This model missed our pass mark against published processes (70% of each outcome right, and temperatures within 50 K, better than guessing their median and 75% in order). So did an earlier version, whose cases guided its changes. It ran at its own doses, on flat faces, and is fitted to no case, but wasn't built blind to any. Growth counted, self-limited or not, at any temperature that the paper tried, unless one foreign solid stayed favoured. The figures are rev-vdW-DF2's. Its new cases are too few for a pass. Of 6 processes that grew the metal, it grew it in 3, but all of those are just old cases with one more dose. In 6 that grew an oxide or a nitride, it grew no metal, but nothing else either. For 7 precursors, its temperatures of decomposition were a mean 219 K from the published ones (42% of the absolute temperature; +162 K with its sign), or 120 K (23%; +40 K) if their carbon can become graphite, against 85 K for guessing their median. Many of the published ones are only upper bounds, and one is disputed. On the old cases, which are no test of the changes, it grew the metal in 19 of the 24 that did (RPBE in 4, and rev-vdW-DF2 in 2 if every adsorbate crowds every other), and wrongly in 3 of the 11 that didn't. It was off by 78 K (16%; +58 K) in 18 lowest reported temperatures of growth, against 47 K for guessing, and by 267 K (50%; +255 K) in 8 of decomposition, or 126 K (24%; +37 K) with graphite, against 86 K. Temperatures outside 50 to 650 °C count as those ends, and without graphite 9 of the 15 precursors didn't decompose below 650 °C. Most of the processes that grew the metal burn the ligands of Ru, Rh or Ir, and none confirms the model's growth from a chloride, or of a silicide or an aluminide. The model also missed our pass mark on published processes for Co, Cu, Ni, Pt, W and four nitrides, with no silicide or aluminide among them. They were listed beforehand, but the model was then changed after runs on closely related cycles, and a few weren't calculated. In rev-vdW-DF2 it grew the metal in 13 of 15 that did (7 if every adsorbate crowds every other, and 4 in RPBE), though two of those were only a Cu precursor's own decomposition. The count stayed at 13 until more of nitrogen's steps were added, which made it 14, but that came after these results had been seen, so the gain is no test. It grew the metal in just 2 of 12 more that had been set aside as poorer tests. It grew a conducting nitride in 2 of 10 that did, and only from 450 °C. Of 28 that gave an oxide, another nitride or nothing, it wrongly grew the conductor in 11 (4 with that crowding), and nothing in 14. With O₂ or O₃ as the only co-reactant, all 12 processes of Co, Cu, Ni and W really gave oxides, but it gave the metal in 7. It was off by a mean 122 K (23% of the absolute temperature; +89 K with its sign) in 11 lowest reported temperatures of growth, most of all on the nitrides, against 79 K for guessing their median. In 11 temperatures of decomposition, many only bounds and none on Cu or Ni, it was off by 264 K (51%; +264 K), or 135 K (26%; +84 K) with graphite, against 66 K. Those figures count as 650 °C the 2 that didn't grow below that, and the 7 that didn't decompose (1 with graphite)."], "members": [{"member": "Ta((CH3)3CN)(N(CH3)2)3", "note": "No temperature can be given in rev-vdW-DF2, r²SCAN+rVV10, optB88-vdW and RPBE. On a nitride the model has only some of the states through which a real cycle may run, and the metal has to lose its halogens and organic ligands before it joins the film. That can decide the outcome, so a lack of growth may be false. The precursor's carbon has no sink in the model's main runs, so any that stays shuts the face, and limits the growth by assumption. A lack of deposition by the precursor alone, or a window's upper end, is therefore no sign that it's stable. In the other limit, if its carbon can also become graphite with no barrier, which may be too easy, the precursor alone first goes on depositing at 275 °C in rev-vdW-DF2. Only bare C atoms and chains become graphite, so any other fragments can jam the face, and delay that by over 100 K."}, {"member": "Ta(CH3)3Cl2", "note": "No temperature can be given in RPBE. With shared crowding, 623 K. On a nitride the model has only some of the states through which a real cycle may run, and the metal has to lose its halogens and organic ligands before it joins the film. That can decide the outcome, so a lack of growth may be false. Any metal from the precursor by itself grows at this compound face's rates, though it would soon cover the face, so such growth may be false. The precursor's carbon has no sink in the model's main runs, so any that stays shuts the face, and limits the growth by assumption. A lack of deposition by the precursor alone, or a window's upper end, is therefore no sign that it's stable. In the other limit, if its carbon can also become graphite with no barrier, which may be too easy, the precursor alone first goes on depositing at 300 °C in rev-vdW-DF2. Only bare C atoms and chains become graphite, so any other fragments can jam the face, and delay that by over 100 K.", "rev-vdW-DF2": 598.0, "r²SCAN+rVV10": 648.0, "optB88-vdW": 598.0}, {"member": "Ta(CH3O)5", "note": "With shared crowding, 648 K. On a nitride the model has only some of the states through which a real cycle may run, and the metal has to lose its halogens and organic ligands before it joins the film. That can decide the outcome, so a lack of growth may be false. Any metal from the precursor by itself grows at this compound face's rates, though it would soon cover the face, so such growth may be false. The precursor's carbon has no sink in the model's main runs, so any that stays shuts the face, and limits the growth by assumption. A lack of deposition by the precursor alone, or a window's upper end, is therefore no sign that it's stable. In the other limit, if its carbon can also become graphite with no barrier, which may be too easy, the precursor alone first goes on depositing at 250 °C in rev-vdW-DF2. Only bare C atoms and chains become graphite, so any other fragments can jam the face, and delay that by over 100 K.", "rev-vdW-DF2": 523.0, "r²SCAN+rVV10": 548.0, "optB88-vdW": 523.0, "RPBE": 523.0}, {"member": "Ta(N(CH3)2)5", "note": "No temperature can be given in rev-vdW-DF2, r²SCAN+rVV10, optB88-vdW and RPBE. On a nitride the model has only some of the states through which a real cycle may run, and the metal has to lose its halogens and organic ligands before it joins the film. That can decide the outcome, so a lack of growth may be false. The precursor's carbon has no sink in the model's main runs, so any that stays shuts the face, and limits the growth by assumption. A lack of deposition by the precursor alone, or a window's upper end, is therefore no sign that it's stable. In the other limit, if its carbon can also become graphite with no barrier, which may be too easy, the precursor alone first goes on depositing at 525 °C in rev-vdW-DF2. Only bare C atoms and chains become graphite, so any other fragments can jam the face, and delay that by over 100 K."}, {"member": "TaBr5", "note": "None up to 923 K in rev-vdW-DF2, r²SCAN+rVV10, optB88-vdW and RPBE. On a nitride the model has only some of the states through which a real cycle may run, and the metal has to lose its halogens and organic ligands before it joins the film. That can decide the outcome, so a lack of growth may be false."}, {"member": "TaCl5", "note": "None up to 923 K in rev-vdW-DF2, r²SCAN+rVV10, optB88-vdW and RPBE. On a nitride the model has only some of the states through which a real cycle may run, and the metal has to lose its halogens and organic ligands before it joins the film. That can decide the outcome, so a lack of growth may be false."}, {"member": "TaCp(CO)4", "note": "No temperature can be given in rev-vdW-DF2, r²SCAN+rVV10, optB88-vdW and RPBE. On a nitride the model has only some of the states through which a real cycle may run, and the metal has to lose its halogens and organic ligands before it joins the film. That can decide the outcome, so a lack of growth may be false. As the precursor lands, a ligand already lets go of much of its hold on the metal, so its binding includes that, and its first barriers aren't those of the whole molecule. Whether a search finds such a form is partly chance, and can make similar precursors' binding differ by over 2 eV. The precursor's carbon has no sink in the model's main runs, so any that stays shuts the face, and limits the growth by assumption. A lack of deposition by the precursor alone, or a window's upper end, is therefore no sign that it's stable. In the other limit, if its carbon can also become graphite with no barrier, which may be too easy, the precursor alone first goes on depositing at 600 °C in rev-vdW-DF2. Only bare C atoms and chains become graphite, so any other fragments can jam the face, and delay that by over 100 K."}, {"member": "TaF5", "note": "None up to 923 K in rev-vdW-DF2, r²SCAN+rVV10, optB88-vdW and RPBE. On a nitride the model has only some of the states through which a real cycle may run, and the metal has to lose its halogens and organic ligands before it joins the film. That can decide the outcome, so a lack of growth may be false."}, {"member": "TaH3Cp2", "note": "No temperature can be given in rev-vdW-DF2, r²SCAN+rVV10, optB88-vdW and RPBE. On a nitride the model has only some of the states through which a real cycle may run, and the metal has to lose its halogens and organic ligands before it joins the film. That can decide the outcome, so a lack of growth may be false. As the precursor lands, a ligand already lets go of much of its hold on the metal, so its binding includes that, and its first barriers aren't those of the whole molecule. Whether a search finds such a form is partly chance, and can make similar precursors' binding differ by over 2 eV. The precursor's carbon has no sink in the model's main runs, so any that stays shuts the face, and limits the growth by assumption. A lack of deposition by the precursor alone, or a window's upper end, is therefore no sign that it's stable. In the other limit, if its carbon can also become graphite with no barrier, which may be too easy, the precursor alone first goes on depositing at 650 °C in rev-vdW-DF2. Only bare C atoms and chains become graphite, so any other fragments can jam the face, and delay that by over 100 K."}, {"member": "TaI5", "note": "None up to 923 K in rev-vdW-DF2, r²SCAN+rVV10, optB88-vdW and RPBE. On a nitride the model has only some of the states through which a real cycle may run, and the metal has to lose its halogens and organic ligands before it joins the film. That can decide the outcome, so a lack of growth may be false. TaI4 leaves as fast as its vapour pressure in the model allows at 150 °C in rev-vdW-DF2; 200 to 225 °C in optB88-vdW. That rate is an upper bound, and the pressure can be several powers of ten off, so any etching, onset or end of growth there is unsure. In rev-vdW-DF2 TaI5's dose is over 10,000 times its vapour pressure at 50 °C, so it would probably just condense there. The model doesn't let it, so any growth there may be false."}], "agreement": {"margin": 25.0, "all methods but RPBE": {"on_each_member's_sign": {"agree": 2, "disagree": 0}, "on_each_pair's_order": {"agree": 1, "disagree": 0}}, "all methods": {"on_each_member's_sign": {"agree": 2, "disagree": 0}, "on_each_pair's_order": {"agree": 1, "disagree": 0}}, "r²SCAN+rVV10 against rev-vdW-DF2": {"on_each_member's_sign": {"agree": 2, "disagree": 0}, "on_each_pair's_order": {"agree": 1, "disagree": 0}, "mean_difference": 37.5, "mean_absolute_difference_as_percent_of_the_mean_size": 6.7, "mean_absolute_difference_in_changes_between_members_as_percent_of_their_mean_size": 33.3}, "optB88-vdW against rev-vdW-DF2": {"on_each_member's_sign": {"agree": 2, "disagree": 0}, "on_each_pair's_order": {"agree": 1, "disagree": 0}, "mean_difference": 0.0, "mean_absolute_difference_as_percent_of_the_mean_size": 0.0, "mean_absolute_difference_in_changes_between_members_as_percent_of_their_mean_size": 0.0}}}, {"quantity": "the lowest temperature at which one dose of the precursor by itself leaves a C atom a nm² in broken ligands, in K", "methods_and_checks": ["Our own mean-field simulations of thermal ALD on one face of the film, every 25 °C from 50 to 650 °C, with rate constants from plane-wave DFT: rev-vdW-DF2's structures and vibrations, and each functional's single points. Doses are 10 Pa of the precursor for 2 s and 100 Pa of each co-reactant for 10 s. optB88-vdW is close kin to rev-vdW-DF2, and RPBE has no dispersion, which can give a molecule a false barrier to landing. The model has only the film's own surface and buries free carbon only where a quantity says so, so it can miss the decomposition that ends a real window. It assumes that by-products never return, so that an uphill cycle can run, that a dose of Si or B limits itself, and that just one layer of a compound film can react in a cycle, and mixes freely. It also assumes that H and a co-reactant's own species don't crowd the precursor's, though in DFT's layers they do. Many windows rest on that, so a note gives rev-vdW-DF2's value with shared crowding where it differs. Each cycle has its own list of steps, whose choice can change a carbon-bearing precursor's growth hundreds of times, and decide whether there is any. A full layer can jam, since a step's products need their whole size in it, which can give a false lack of growth. Growth can be very sensitive to those sizes: making one residue 7% smaller cut one cycle's a hundredfold, and giving fragments that differ only in H their own sizes, in place of one, moved some onsets by over 200 K, in several functionals alike. Growth counts as the film's where it's near its composition, the precursor doesn't go on depositing with its residues, and no one foreign solid stays favoured, with over one atom a nm² of its foreign elements on the face, through all the doses (in unlimited growth, the precursor's) of the last cycle, or of most of the last ones where they swing. One usually is after some dose, so a real film may be impure. Growth doesn't count as self-limited where a longer dose of the precursor, or of a co-reactant with Al or Zn, was found to raise the deposit steeply, to several layers. All four functionals put every checked deposition from a halide, a carbonyl or RuO4 too far uphill, by about half of its enthalpy's mean size, so a lack of growth, or etching, may be false even where they agree. This model missed our pass mark against published processes (70% of each outcome right, and temperatures within 50 K, better than guessing their median and 75% in order). So did an earlier version, whose cases guided its changes. It ran at its own doses, on flat faces, and is fitted to no case, but wasn't built blind to any. Growth counted, self-limited or not, at any temperature that the paper tried, unless one foreign solid stayed favoured. The figures are rev-vdW-DF2's. Its new cases are too few for a pass. Of 6 processes that grew the metal, it grew it in 3, but all of those are just old cases with one more dose. In 6 that grew an oxide or a nitride, it grew no metal, but nothing else either. For 7 precursors, its temperatures of decomposition were a mean 219 K from the published ones (42% of the absolute temperature; +162 K with its sign), or 120 K (23%; +40 K) if their carbon can become graphite, against 85 K for guessing their median. Many of the published ones are only upper bounds, and one is disputed. On the old cases, which are no test of the changes, it grew the metal in 19 of the 24 that did (RPBE in 4, and rev-vdW-DF2 in 2 if every adsorbate crowds every other), and wrongly in 3 of the 11 that didn't. It was off by 78 K (16%; +58 K) in 18 lowest reported temperatures of growth, against 47 K for guessing, and by 267 K (50%; +255 K) in 8 of decomposition, or 126 K (24%; +37 K) with graphite, against 86 K. Temperatures outside 50 to 650 °C count as those ends, and without graphite 9 of the 15 precursors didn't decompose below 650 °C. Most of the processes that grew the metal burn the ligands of Ru, Rh or Ir, and none confirms the model's growth from a chloride, or of a silicide or an aluminide. The model also missed our pass mark on published processes for Co, Cu, Ni, Pt, W and four nitrides, with no silicide or aluminide among them. They were listed beforehand, but the model was then changed after runs on closely related cycles, and a few weren't calculated. In rev-vdW-DF2 it grew the metal in 13 of 15 that did (7 if every adsorbate crowds every other, and 4 in RPBE), though two of those were only a Cu precursor's own decomposition. The count stayed at 13 until more of nitrogen's steps were added, which made it 14, but that came after these results had been seen, so the gain is no test. It grew the metal in just 2 of 12 more that had been set aside as poorer tests. It grew a conducting nitride in 2 of 10 that did, and only from 450 °C. Of 28 that gave an oxide, another nitride or nothing, it wrongly grew the conductor in 11 (4 with that crowding), and nothing in 14. With O₂ or O₃ as the only co-reactant, all 12 processes of Co, Cu, Ni and W really gave oxides, but it gave the metal in 7. It was off by a mean 122 K (23% of the absolute temperature; +89 K with its sign) in 11 lowest reported temperatures of growth, most of all on the nitrides, against 79 K for guessing their median. In 11 temperatures of decomposition, many only bounds and none on Cu or Ni, it was off by 264 K (51%; +264 K), or 135 K (26%; +84 K) with graphite, against 66 K. Those figures count as 650 °C the 2 that didn't grow below that, and the 7 that didn't decompose (1 with graphite)."], "members": [{"member": "Ta((CH3)3CN)(N(CH3)2)3", "note": "Perhaps lower in rev-vdW-DF2, r²SCAN+rVV10 and optB88-vdW. On a nitride the model has only some of the states through which a real cycle may run, and the metal has to lose its halogens and organic ligands before it joins the film. That can decide the outcome, so a lack of growth may be false. The precursor's carbon has no sink in the model's main runs, so any that stays shuts the face, and limits the growth by assumption. A lack of deposition by the precursor alone, or a window's upper end, is therefore no sign that it's stable. In the other limit, if its carbon can also become graphite with no barrier, which may be too easy, the precursor alone first goes on depositing at 275 °C in rev-vdW-DF2. Only bare C atoms and chains become graphite, so any other fragments can jam the face, and delay that by over 100 K.", "rev-vdW-DF2": 323.0, "r²SCAN+rVV10": 323.0, "optB88-vdW": 323.0, "RPBE": 348.0}, {"member": "Ta(CH3)3Cl2", "note": "Perhaps lower in rev-vdW-DF2, r²SCAN+rVV10, optB88-vdW and RPBE. On a nitride the model has only some of the states through which a real cycle may run, and the metal has to lose its halogens and organic ligands before it joins the film. That can decide the outcome, so a lack of growth may be false. Any metal from the precursor by itself grows at this compound face's rates, though it would soon cover the face, so such growth may be false. The precursor's carbon has no sink in the model's main runs, so any that stays shuts the face, and limits the growth by assumption. A lack of deposition by the precursor alone, or a window's upper end, is therefore no sign that it's stable. In the other limit, if its carbon can also become graphite with no barrier, which may be too easy, the precursor alone first goes on depositing at 300 °C in rev-vdW-DF2. Only bare C atoms and chains become graphite, so any other fragments can jam the face, and delay that by over 100 K.", "rev-vdW-DF2": 323.0, "r²SCAN+rVV10": 323.0, "optB88-vdW": 323.0, "RPBE": 323.0}, {"member": "Ta(CH3O)5", "note": "With shared crowding, 548 K. On a nitride the model has only some of the states through which a real cycle may run, and the metal has to lose its halogens and organic ligands before it joins the film. That can decide the outcome, so a lack of growth may be false. Any metal from the precursor by itself grows at this compound face's rates, though it would soon cover the face, so such growth may be false. The precursor's carbon has no sink in the model's main runs, so any that stays shuts the face, and limits the growth by assumption. A lack of deposition by the precursor alone, or a window's upper end, is therefore no sign that it's stable. In the other limit, if its carbon can also become graphite with no barrier, which may be too easy, the precursor alone first goes on depositing at 250 °C in rev-vdW-DF2. Only bare C atoms and chains become graphite, so any other fragments can jam the face, and delay that by over 100 K.", "rev-vdW-DF2": 423.0, "r²SCAN+rVV10": 423.0, "optB88-vdW": 423.0, "RPBE": 423.0}, {"member": "Ta(N(CH3)2)5", "note": "None up to 923 K in RPBE. Perhaps lower in rev-vdW-DF2, r²SCAN+rVV10 and optB88-vdW. On a nitride the model has only some of the states through which a real cycle may run, and the metal has to lose its halogens and organic ligands before it joins the film. That can decide the outcome, so a lack of growth may be false. The precursor's carbon has no sink in the model's main runs, so any that stays shuts the face, and limits the growth by assumption. A lack of deposition by the precursor alone, or a window's upper end, is therefore no sign that it's stable. In the other limit, if its carbon can also become graphite with no barrier, which may be too easy, the precursor alone first goes on depositing at 525 °C in rev-vdW-DF2. Only bare C atoms and chains become graphite, so any other fragments can jam the face, and delay that by over 100 K.", "rev-vdW-DF2": 323.0, "r²SCAN+rVV10": 323.0, "optB88-vdW": 323.0}, {"member": "TaCp(CO)4", "note": "With shared crowding, 448 K. On a nitride the model has only some of the states through which a real cycle may run, and the metal has to lose its halogens and organic ligands before it joins the film. That can decide the outcome, so a lack of growth may be false. As the precursor lands, a ligand already lets go of much of its hold on the metal, so its binding includes that, and its first barriers aren't those of the whole molecule. Whether a search finds such a form is partly chance, and can make similar precursors' binding differ by over 2 eV. The precursor's carbon has no sink in the model's main runs, so any that stays shuts the face, and limits the growth by assumption. A lack of deposition by the precursor alone, or a window's upper end, is therefore no sign that it's stable. In the other limit, if its carbon can also become graphite with no barrier, which may be too easy, the precursor alone first goes on depositing at 600 °C in rev-vdW-DF2. Only bare C atoms and chains become graphite, so any other fragments can jam the face, and delay that by over 100 K.", "rev-vdW-DF2": 423.0, "r²SCAN+rVV10": 423.0, "optB88-vdW": 423.0, "RPBE": 473.0}, {"member": "TaH3Cp2", "note": "Perhaps lower in rev-vdW-DF2, r²SCAN+rVV10, optB88-vdW and RPBE. On a nitride the model has only some of the states through which a real cycle may run, and the metal has to lose its halogens and organic ligands before it joins the film. That can decide the outcome, so a lack of growth may be false. As the precursor lands, a ligand already lets go of much of its hold on the metal, so its binding includes that, and its first barriers aren't those of the whole molecule. Whether a search finds such a form is partly chance, and can make similar precursors' binding differ by over 2 eV. The precursor's carbon has no sink in the model's main runs, so any that stays shuts the face, and limits the growth by assumption. A lack of deposition by the precursor alone, or a window's upper end, is therefore no sign that it's stable. In the other limit, if its carbon can also become graphite with no barrier, which may be too easy, the precursor alone first goes on depositing at 650 °C in rev-vdW-DF2. Only bare C atoms and chains become graphite, so any other fragments can jam the face, and delay that by over 100 K.", "rev-vdW-DF2": 323.0, "r²SCAN+rVV10": 323.0, "optB88-vdW": 323.0, "RPBE": 323.0}], "agreement": {"margin": 25.0, "all methods but RPBE": {"on_each_member's_sign": {"agree": 6, "disagree": 0}, "on_each_pair's_order": {"agree": 8, "disagree": 0, "too_close_to_tell": 7}}, "all methods": {"on_each_member's_sign": {"agree": 6, "disagree": 0}, "on_each_pair's_order": {"agree": 8, "disagree": 0, "too_close_to_tell": 7}}, "r²SCAN+rVV10 against rev-vdW-DF2": {"on_each_member's_sign": {"agree": 6, "disagree": 0}, "on_each_pair's_order": {"agree": 8, "disagree": 0, "too_close_to_tell": 7}, "mean_difference": 0.0, "mean_absolute_difference_as_percent_of_the_mean_size": 0.0, "mean_absolute_difference_in_changes_between_members_as_percent_of_their_mean_size": 0.0}, "optB88-vdW against rev-vdW-DF2": {"on_each_member's_sign": {"agree": 6, "disagree": 0}, "on_each_pair's_order": {"agree": 8, "disagree": 0, "too_close_to_tell": 7}, "mean_difference": 0.0, "mean_absolute_difference_as_percent_of_the_mean_size": 0.0, "mean_absolute_difference_in_changes_between_members_as_percent_of_their_mean_size": 0.0}, "RPBE against rev-vdW-DF2": {"on_each_member's_sign": {"agree": 5, "disagree": 0}, "on_each_pair's_order": {"agree": 6, "disagree": 0, "too_close_to_tell": 4}, "mean_difference": 15.0, "mean_absolute_difference_as_percent_of_the_mean_size": 4.1, "mean_absolute_difference_in_changes_between_members_as_percent_of_their_mean_size": 41.7}}}, {"quantity": "the lowest temperature at which the precursor by itself goes on depositing if its carbon can also become graphite with no barrier, in K", "methods_and_checks": ["Our own mean-field simulations of thermal ALD on one face of the film, every 25 °C from 50 to 650 °C, with rate constants from plane-wave DFT: rev-vdW-DF2's structures and vibrations, and each functional's single points. Doses are 10 Pa of the precursor for 2 s and 100 Pa of each co-reactant for 10 s. optB88-vdW is close kin to rev-vdW-DF2, and RPBE has no dispersion, which can give a molecule a false barrier to landing. The model has only the film's own surface and buries free carbon only where a quantity says so, so it can miss the decomposition that ends a real window. It assumes that by-products never return, so that an uphill cycle can run, that a dose of Si or B limits itself, and that just one layer of a compound film can react in a cycle, and mixes freely. It also assumes that H and a co-reactant's own species don't crowd the precursor's, though in DFT's layers they do. Many windows rest on that, so a note gives rev-vdW-DF2's value with shared crowding where it differs. Each cycle has its own list of steps, whose choice can change a carbon-bearing precursor's growth hundreds of times, and decide whether there is any. A full layer can jam, since a step's products need their whole size in it, which can give a false lack of growth. Growth can be very sensitive to those sizes: making one residue 7% smaller cut one cycle's a hundredfold, and giving fragments that differ only in H their own sizes, in place of one, moved some onsets by over 200 K, in several functionals alike. Growth counts as the film's where it's near its composition, the precursor doesn't go on depositing with its residues, and no one foreign solid stays favoured, with over one atom a nm² of its foreign elements on the face, through all the doses (in unlimited growth, the precursor's) of the last cycle, or of most of the last ones where they swing. One usually is after some dose, so a real film may be impure. Growth doesn't count as self-limited where a longer dose of the precursor, or of a co-reactant with Al or Zn, was found to raise the deposit steeply, to several layers. All four functionals put every checked deposition from a halide, a carbonyl or RuO4 too far uphill, by about half of its enthalpy's mean size, so a lack of growth, or etching, may be false even where they agree. This model missed our pass mark against published processes (70% of each outcome right, and temperatures within 50 K, better than guessing their median and 75% in order). So did an earlier version, whose cases guided its changes. It ran at its own doses, on flat faces, and is fitted to no case, but wasn't built blind to any. Growth counted, self-limited or not, at any temperature that the paper tried, unless one foreign solid stayed favoured. The figures are rev-vdW-DF2's. Its new cases are too few for a pass. Of 6 processes that grew the metal, it grew it in 3, but all of those are just old cases with one more dose. In 6 that grew an oxide or a nitride, it grew no metal, but nothing else either. For 7 precursors, its temperatures of decomposition were a mean 219 K from the published ones (42% of the absolute temperature; +162 K with its sign), or 120 K (23%; +40 K) if their carbon can become graphite, against 85 K for guessing their median. Many of the published ones are only upper bounds, and one is disputed. On the old cases, which are no test of the changes, it grew the metal in 19 of the 24 that did (RPBE in 4, and rev-vdW-DF2 in 2 if every adsorbate crowds every other), and wrongly in 3 of the 11 that didn't. It was off by 78 K (16%; +58 K) in 18 lowest reported temperatures of growth, against 47 K for guessing, and by 267 K (50%; +255 K) in 8 of decomposition, or 126 K (24%; +37 K) with graphite, against 86 K. Temperatures outside 50 to 650 °C count as those ends, and without graphite 9 of the 15 precursors didn't decompose below 650 °C. Most of the processes that grew the metal burn the ligands of Ru, Rh or Ir, and none confirms the model's growth from a chloride, or of a silicide or an aluminide. The model also missed our pass mark on published processes for Co, Cu, Ni, Pt, W and four nitrides, with no silicide or aluminide among them. They were listed beforehand, but the model was then changed after runs on closely related cycles, and a few weren't calculated. In rev-vdW-DF2 it grew the metal in 13 of 15 that did (7 if every adsorbate crowds every other, and 4 in RPBE), though two of those were only a Cu precursor's own decomposition. The count stayed at 13 until more of nitrogen's steps were added, which made it 14, but that came after these results had been seen, so the gain is no test. It grew the metal in just 2 of 12 more that had been set aside as poorer tests. It grew a conducting nitride in 2 of 10 that did, and only from 450 °C. Of 28 that gave an oxide, another nitride or nothing, it wrongly grew the conductor in 11 (4 with that crowding), and nothing in 14. With O₂ or O₃ as the only co-reactant, all 12 processes of Co, Cu, Ni and W really gave oxides, but it gave the metal in 7. It was off by a mean 122 K (23% of the absolute temperature; +89 K with its sign) in 11 lowest reported temperatures of growth, most of all on the nitrides, against 79 K for guessing their median. In 11 temperatures of decomposition, many only bounds and none on Cu or Ni, it was off by 264 K (51%; +264 K), or 135 K (26%; +84 K) with graphite, against 66 K. Those figures count as 650 °C the 2 that didn't grow below that, and the 7 that didn't decompose (1 with graphite)."], "members": [{"member": "Ta((CH3)3CN)(N(CH3)2)3", "note": "On a nitride the model has only some of the states through which a real cycle may run, and the metal has to lose its halogens and organic ligands before it joins the film. That can decide the outcome, so a lack of growth may be false. The precursor's carbon has no sink in the model's main runs, so any that stays shuts the face, and limits the growth by assumption. A lack of deposition by the precursor alone, or a window's upper end, is therefore no sign that it's stable. In the other limit, if its carbon can also become graphite with no barrier, which may be too easy, the precursor alone first goes on depositing at 275 °C in rev-vdW-DF2. Only bare C atoms and chains become graphite, so any other fragments can jam the face, and delay that by over 100 K.", "rev-vdW-DF2": 548.0, "r²SCAN+rVV10": 598.0, "optB88-vdW": 523.0, "RPBE": 848.0}, {"member": "Ta(CH3)3Cl2", "note": "On a nitride the model has only some of the states through which a real cycle may run, and the metal has to lose its halogens and organic ligands before it joins the film. That can decide the outcome, so a lack of growth may be false. Any metal from the precursor by itself grows at this compound face's rates, though it would soon cover the face, so such growth may be false. The precursor's carbon has no sink in the model's main runs, so any that stays shuts the face, and limits the growth by assumption. A lack of deposition by the precursor alone, or a window's upper end, is therefore no sign that it's stable. In the other limit, if its carbon can also become graphite with no barrier, which may be too easy, the precursor alone first goes on depositing at 300 °C in rev-vdW-DF2. Only bare C atoms and chains become graphite, so any other fragments can jam the face, and delay that by over 100 K.", "rev-vdW-DF2": 573.0, "r²SCAN+rVV10": 623.0, "optB88-vdW": 548.0, "RPBE": 723.0}, {"member": "Ta(CH3O)5", "note": "With shared crowding, 573 K. On a nitride the model has only some of the states through which a real cycle may run, and the metal has to lose its halogens and organic ligands before it joins the film. That can decide the outcome, so a lack of growth may be false. Any metal from the precursor by itself grows at this compound face's rates, though it would soon cover the face, so such growth may be false. The precursor's carbon has no sink in the model's main runs, so any that stays shuts the face, and limits the growth by assumption. A lack of deposition by the precursor alone, or a window's upper end, is therefore no sign that it's stable. In the other limit, if its carbon can also become graphite with no barrier, which may be too easy, the precursor alone first goes on depositing at 250 °C in rev-vdW-DF2. Only bare C atoms and chains become graphite, so any other fragments can jam the face, and delay that by over 100 K.", "rev-vdW-DF2": 523.0, "r²SCAN+rVV10": 548.0, "optB88-vdW": 523.0, "RPBE": 523.0}, {"member": "Ta(N(CH3)2)5", "note": "No temperature can be given in RPBE. With shared crowding, 848 K. On a nitride the model has only some of the states through which a real cycle may run, and the metal has to lose its halogens and organic ligands before it joins the film. That can decide the outcome, so a lack of growth may be false. The precursor's carbon has no sink in the model's main runs, so any that stays shuts the face, and limits the growth by assumption. A lack of deposition by the precursor alone, or a window's upper end, is therefore no sign that it's stable. In the other limit, if its carbon can also become graphite with no barrier, which may be too easy, the precursor alone first goes on depositing at 525 °C in rev-vdW-DF2. Only bare C atoms and chains become graphite, so any other fragments can jam the face, and delay that by over 100 K.", "rev-vdW-DF2": 798.0, "r²SCAN+rVV10": 823.0, "optB88-vdW": 773.0}, {"member": "TaCp(CO)4", "note": "No temperature can be given in r²SCAN+rVV10. On a nitride the model has only some of the states through which a real cycle may run, and the metal has to lose its halogens and organic ligands before it joins the film. That can decide the outcome, so a lack of growth may be false. As the precursor lands, a ligand already lets go of much of its hold on the metal, so its binding includes that, and its first barriers aren't those of the whole molecule. Whether a search finds such a form is partly chance, and can make similar precursors' binding differ by over 2 eV. The precursor's carbon has no sink in the model's main runs, so any that stays shuts the face, and limits the growth by assumption. A lack of deposition by the precursor alone, or a window's upper end, is therefore no sign that it's stable. In the other limit, if its carbon can also become graphite with no barrier, which may be too easy, the precursor alone first goes on depositing at 600 °C in rev-vdW-DF2. Only bare C atoms and chains become graphite, so any other fragments can jam the face, and delay that by over 100 K.", "rev-vdW-DF2": 873.0, "optB88-vdW": 923.0, "RPBE": 848.0}, {"member": "TaH3Cp2", "note": "No temperature can be given in r²SCAN+rVV10 and optB88-vdW. On a nitride the model has only some of the states through which a real cycle may run, and the metal has to lose its halogens and organic ligands before it joins the film. That can decide the outcome, so a lack of growth may be false. As the precursor lands, a ligand already lets go of much of its hold on the metal, so its binding includes that, and its first barriers aren't those of the whole molecule. Whether a search finds such a form is partly chance, and can make similar precursors' binding differ by over 2 eV. The precursor's carbon has no sink in the model's main runs, so any that stays shuts the face, and limits the growth by assumption. A lack of deposition by the precursor alone, or a window's upper end, is therefore no sign that it's stable. In the other limit, if its carbon can also become graphite with no barrier, which may be too easy, the precursor alone first goes on depositing at 650 °C in rev-vdW-DF2. Only bare C atoms and chains become graphite, so any other fragments can jam the face, and delay that by over 100 K.", "rev-vdW-DF2": 923.0, "RPBE": 823.0}], "agreement": {"margin": 25.0, "all methods but RPBE": {"on_each_member's_sign": {"agree": 5, "disagree": 0}, "on_each_pair's_order": {"agree": 7, "disagree": 0, "too_close_to_tell": 3}}, "all methods": {"on_each_member's_sign": {"agree": 6, "disagree": 0}, "on_each_pair's_order": {"agree": 8, "disagree": 0, "too_close_to_tell": 6}}, "optB88-vdW against rev-vdW-DF2": {"on_each_member's_sign": {"agree": 5, "disagree": 0}, "on_each_pair's_order": {"agree": 7, "disagree": 0, "too_close_to_tell": 3}, "mean_difference": -5.0, "mean_absolute_difference_as_percent_of_the_mean_size": 3.8, "mean_absolute_difference_in_changes_between_members_as_percent_of_their_mean_size": 18.4}, "r²SCAN+rVV10 against rev-vdW-DF2": {"on_each_member's_sign": {"agree": 4, "disagree": 0}, "on_each_pair's_order": {"agree": 4, "disagree": 0, "too_close_to_tell": 2}, "mean_difference": 37.5, "mean_absolute_difference_as_percent_of_the_mean_size": 6.1, "mean_absolute_difference_in_changes_between_members_as_percent_of_their_mean_size": 11.8}, "RPBE against rev-vdW-DF2": {"on_each_member's_sign": {"agree": 5, "disagree": 0}, "on_each_pair's_order": {"agree": 5, "disagree": 0, "too_close_to_tell": 5}, "mean_difference": 65.0, "mean_absolute_difference_as_percent_of_the_mean_size": 16.7, "mean_absolute_difference_in_changes_between_members_as_percent_of_their_mean_size": 86.7}}}, {"quantity": "the width of the film's window of self-limited growth up to 400 °C, in K (25 for each temperature in it)", "methods_and_checks": ["Our own mean-field simulations of thermal ALD on one face of the film, every 25 °C from 50 to 650 °C, with rate constants from plane-wave DFT: rev-vdW-DF2's structures and vibrations, and each functional's single points. Doses are 10 Pa of the precursor for 2 s and 100 Pa of each co-reactant for 10 s. optB88-vdW is close kin to rev-vdW-DF2, and RPBE has no dispersion, which can give a molecule a false barrier to landing. The model has only the film's own surface and buries free carbon only where a quantity says so, so it can miss the decomposition that ends a real window. It assumes that by-products never return, so that an uphill cycle can run, that a dose of Si or B limits itself, and that just one layer of a compound film can react in a cycle, and mixes freely. It also assumes that H and a co-reactant's own species don't crowd the precursor's, though in DFT's layers they do. Many windows rest on that, so a note gives rev-vdW-DF2's value with shared crowding where it differs. Each cycle has its own list of steps, whose choice can change a carbon-bearing precursor's growth hundreds of times, and decide whether there is any. A full layer can jam, since a step's products need their whole size in it, which can give a false lack of growth. Growth can be very sensitive to those sizes: making one residue 7% smaller cut one cycle's a hundredfold, and giving fragments that differ only in H their own sizes, in place of one, moved some onsets by over 200 K, in several functionals alike. Growth counts as the film's where it's near its composition, the precursor doesn't go on depositing with its residues, and no one foreign solid stays favoured, with over one atom a nm² of its foreign elements on the face, through all the doses (in unlimited growth, the precursor's) of the last cycle, or of most of the last ones where they swing. One usually is after some dose, so a real film may be impure. Growth doesn't count as self-limited where a longer dose of the precursor, or of a co-reactant with Al or Zn, was found to raise the deposit steeply, to several layers. All four functionals put every checked deposition from a halide, a carbonyl or RuO4 too far uphill, by about half of its enthalpy's mean size, so a lack of growth, or etching, may be false even where they agree. This model missed our pass mark against published processes (70% of each outcome right, and temperatures within 50 K, better than guessing their median and 75% in order). So did an earlier version, whose cases guided its changes. It ran at its own doses, on flat faces, and is fitted to no case, but wasn't built blind to any. Growth counted, self-limited or not, at any temperature that the paper tried, unless one foreign solid stayed favoured. The figures are rev-vdW-DF2's. Its new cases are too few for a pass. Of 6 processes that grew the metal, it grew it in 3, but all of those are just old cases with one more dose. In 6 that grew an oxide or a nitride, it grew no metal, but nothing else either. For 7 precursors, its temperatures of decomposition were a mean 219 K from the published ones (42% of the absolute temperature; +162 K with its sign), or 120 K (23%; +40 K) if their carbon can become graphite, against 85 K for guessing their median. Many of the published ones are only upper bounds, and one is disputed. On the old cases, which are no test of the changes, it grew the metal in 19 of the 24 that did (RPBE in 4, and rev-vdW-DF2 in 2 if every adsorbate crowds every other), and wrongly in 3 of the 11 that didn't. It was off by 78 K (16%; +58 K) in 18 lowest reported temperatures of growth, against 47 K for guessing, and by 267 K (50%; +255 K) in 8 of decomposition, or 126 K (24%; +37 K) with graphite, against 86 K. Temperatures outside 50 to 650 °C count as those ends, and without graphite 9 of the 15 precursors didn't decompose below 650 °C. Most of the processes that grew the metal burn the ligands of Ru, Rh or Ir, and none confirms the model's growth from a chloride, or of a silicide or an aluminide. The model also missed our pass mark on published processes for Co, Cu, Ni, Pt, W and four nitrides, with no silicide or aluminide among them. They were listed beforehand, but the model was then changed after runs on closely related cycles, and a few weren't calculated. In rev-vdW-DF2 it grew the metal in 13 of 15 that did (7 if every adsorbate crowds every other, and 4 in RPBE), though two of those were only a Cu precursor's own decomposition. The count stayed at 13 until more of nitrogen's steps were added, which made it 14, but that came after these results had been seen, so the gain is no test. It grew the metal in just 2 of 12 more that had been set aside as poorer tests. It grew a conducting nitride in 2 of 10 that did, and only from 450 °C. Of 28 that gave an oxide, another nitride or nothing, it wrongly grew the conductor in 11 (4 with that crowding), and nothing in 14. With O₂ or O₃ as the only co-reactant, all 12 processes of Co, Cu, Ni and W really gave oxides, but it gave the metal in 7. It was off by a mean 122 K (23% of the absolute temperature; +89 K with its sign) in 11 lowest reported temperatures of growth, most of all on the nitrides, against 79 K for guessing their median. In 11 temperatures of decomposition, many only bounds and none on Cu or Ni, it was off by 264 K (51%; +264 K), or 135 K (26%; +84 K) with graphite, against 66 K. Those figures count as 650 °C the 2 that didn't grow below that, and the 7 that didn't decompose (1 with graphite)."], "members": [{"member": "Ta((CH3)3CN)(N(CH3)2)3", "note": "On a nitride the model has only some of the states through which a real cycle may run, and the metal has to lose its halogens and organic ligands before it joins the film. That can decide the outcome, so a lack of growth may be false. At 500 °C in RPBE the deposit has over 1.25 N for each Ta, so it's partly or wholly a higher nitride, though within 9 at.% of TaN. The precursor's carbon has no sink in the model's main runs, so any that stays shuts the face, and limits the growth by assumption. A lack of deposition by the precursor alone, or a window's upper end, is therefore no sign that it's stable. In the other limit, if its carbon can also become graphite with no barrier, which may be too easy, the precursor alone first goes on depositing at 275 °C in rev-vdW-DF2. Only bare C atoms and chains become graphite, so any other fragments can jam the face, and delay that by over 100 K. In rev-vdW-DF2 at 325 to 400 °C a dose converts or removes nearly all of the main solid in the one layer within reach, so with a deeper reach it might go on.", "rev-vdW-DF2": 0.0, "r²SCAN+rVV10": 0.0, "optB88-vdW": 0.0, "RPBE": 0.0}, {"member": "Ta(CH3)3Cl2", "note": "On a nitride the model has only some of the states through which a real cycle may run, and the metal has to lose its halogens and organic ligands before it joins the film. That can decide the outcome, so a lack of growth may be false. In rev-vdW-DF2 a deposit of another composition grows at 300 °C, which doesn't count as the film. At 300 °C the solids gain 1.5 N for each Ta. Any metal from the precursor by itself grows at this compound face's rates, though it would soon cover the face, so such growth may be false. The precursor's carbon has no sink in the model's main runs, so any that stays shuts the face, and limits the growth by assumption. A lack of deposition by the precursor alone, or a window's upper end, is therefore no sign that it's stable. In the other limit, if its carbon can also become graphite with no barrier, which may be too easy, the precursor alone first goes on depositing at 300 °C in rev-vdW-DF2. Only bare C atoms and chains become graphite, so any other fragments can jam the face, and delay that by over 100 K. Growth counts as self-limited at 450 to 650 °C in rev-vdW-DF2; 500 to 650 °C in r²SCAN+rVV10; 425 to 650 °C in optB88-vdW, though it's unlimited at a lower temperature. Only thresholds tell the two apart, so it may still rise in step with the dose. In rev-vdW-DF2 at 325 to 400 °C a dose converts or removes nearly all of the main solid in the one layer within reach, so with a deeper reach it might go on.", "rev-vdW-DF2": 0.0, "r²SCAN+rVV10": 0.0, "optB88-vdW": 0.0, "RPBE": 0.0}, {"member": "Ta(CH3O)5", "note": "On a nitride the model has only some of the states through which a real cycle may run, and the metal has to lose its halogens and organic ligands before it joins the film. That can decide the outcome, so a lack of growth may be false. In rev-vdW-DF2 a deposit of another composition grows at 225 to 325 °C, which doesn't count as the film. At 225 °C the solids gain 1.7 N for each Ta. Any metal from the precursor by itself grows at this compound face's rates, though it would soon cover the face, so such growth may be false. The precursor's carbon has no sink in the model's main runs, so any that stays shuts the face, and limits the growth by assumption. A lack of deposition by the precursor alone, or a window's upper end, is therefore no sign that it's stable. In the other limit, if its carbon can also become graphite with no barrier, which may be too easy, the precursor alone first goes on depositing at 250 °C in rev-vdW-DF2. Only bare C atoms and chains become graphite, so any other fragments can jam the face, and delay that by over 100 K. In rev-vdW-DF2 at 300 to 375 °C a dose converts or removes nearly all of the main solid in the one layer within reach, so with a deeper reach it might go on.", "rev-vdW-DF2": 0.0, "r²SCAN+rVV10": 0.0, "optB88-vdW": 0.0, "RPBE": 0.0}, {"member": "Ta(N(CH3)2)5", "note": "On a nitride the model has only some of the states through which a real cycle may run, and the metal has to lose its halogens and organic ligands before it joins the film. That can decide the outcome, so a lack of growth may be false. The precursor's carbon has no sink in the model's main runs, so any that stays shuts the face, and limits the growth by assumption. A lack of deposition by the precursor alone, or a window's upper end, is therefore no sign that it's stable. In the other limit, if its carbon can also become graphite with no barrier, which may be too easy, the precursor alone first goes on depositing at 525 °C in rev-vdW-DF2. Only bare C atoms and chains become graphite, so any other fragments can jam the face, and delay that by over 100 K. In rev-vdW-DF2 at 325 to 400 °C a dose converts or removes nearly all of the main solid in the one layer within reach, so with a deeper reach it might go on.", "rev-vdW-DF2": 0.0, "r²SCAN+rVV10": 0.0, "optB88-vdW": 0.0, "RPBE": 0.0}, {"member": "TaBr5", "note": "On a nitride the model has only some of the states through which a real cycle may run, and the metal has to lose its halogens and organic ligands before it joins the film. That can decide the outcome, so a lack of growth may be false. In rev-vdW-DF2 at 325 to 400 °C a dose converts or removes nearly all of the main solid in the one layer within reach, so with a deeper reach it might go on.", "rev-vdW-DF2": 0.0, "r²SCAN+rVV10": 0.0, "optB88-vdW": 0.0, "RPBE": 0.0}, {"member": "TaCl5", "note": "With shared crowding, 0 K. On a nitride the model has only some of the states through which a real cycle may run, and the metal has to lose its halogens and organic ligands before it joins the film. That can decide the outcome, so a lack of growth may be false. At 325 °C in rev-vdW-DF2; 425 °C in r²SCAN+rVV10 the deposit has over 1.25 N for each Ta, so it's partly or wholly a higher nitride, though within 9 at.% of TaN. In rev-vdW-DF2 at 375 °C more of the metal goes into Ta5N6 than into TaN. It counts as the film because the whole deposit is within 9 at.% of its composition. In rev-vdW-DF2 at 325 to 400 °C a dose converts or removes nearly all of the main solid in the one layer within reach, so with a deeper reach it might go on.", "rev-vdW-DF2": 100.0, "r²SCAN+rVV10": 0.0, "optB88-vdW": 0.0, "RPBE": 0.0}, {"member": "TaCp(CO)4", "note": "On a nitride the model has only some of the states through which a real cycle may run, and the metal has to lose its halogens and organic ligands before it joins the film. That can decide the outcome, so a lack of growth may be false. As the precursor lands, a ligand already lets go of much of its hold on the metal, so its binding includes that, and its first barriers aren't those of the whole molecule. Whether a search finds such a form is partly chance, and can make similar precursors' binding differ by over 2 eV. The precursor's carbon has no sink in the model's main runs, so any that stays shuts the face, and limits the growth by assumption. A lack of deposition by the precursor alone, or a window's upper end, is therefore no sign that it's stable. In the other limit, if its carbon can also become graphite with no barrier, which may be too easy, the precursor alone first goes on depositing at 600 °C in rev-vdW-DF2. Only bare C atoms and chains become graphite, so any other fragments can jam the face, and delay that by over 100 K. In rev-vdW-DF2 at 375 to 400 °C a dose converts or removes nearly all of the main solid in the one layer within reach, so with a deeper reach it might go on.", "rev-vdW-DF2": 0.0, "r²SCAN+rVV10": 0.0, "optB88-vdW": 0.0, "RPBE": 0.0}, {"member": "TaF5", "note": "With shared crowding, 25 K. On a nitride the model has only some of the states through which a real cycle may run, and the metal has to lose its halogens and organic ligands before it joins the film. That can decide the outcome, so a lack of growth may be false. Whether the film grows up to 400 °C in rev-vdW-DF2 is reversed if a metal atom can join or leave the film with one halogen, as at a kink. In rev-vdW-DF2 at 350 to 400 °C a dose converts or removes nearly all of the main solid in the one layer within reach, so with a deeper reach it might go on.", "rev-vdW-DF2": 0.0, "r²SCAN+rVV10": 0.0, "optB88-vdW": 0.0, "RPBE": 0.0}, {"member": "TaH3Cp2", "note": "On a nitride the model has only some of the states through which a real cycle may run, and the metal has to lose its halogens and organic ligands before it joins the film. That can decide the outcome, so a lack of growth may be false. As the precursor lands, a ligand already lets go of much of its hold on the metal, so its binding includes that, and its first barriers aren't those of the whole molecule. Whether a search finds such a form is partly chance, and can make similar precursors' binding differ by over 2 eV. The precursor's carbon has no sink in the model's main runs, so any that stays shuts the face, and limits the growth by assumption. A lack of deposition by the precursor alone, or a window's upper end, is therefore no sign that it's stable. In the other limit, if its carbon can also become graphite with no barrier, which may be too easy, the precursor alone first goes on depositing at 650 °C in rev-vdW-DF2. Only bare C atoms and chains become graphite, so any other fragments can jam the face, and delay that by over 100 K. In rev-vdW-DF2 at 350 to 400 °C a dose converts or removes nearly all of the main solid in the one layer within reach, so with a deeper reach it might go on.", "rev-vdW-DF2": 0.0, "r²SCAN+rVV10": 0.0, "optB88-vdW": 0.0, "RPBE": 0.0}, {"member": "TaI5", "note": "With shared crowding, 0 K. On a nitride the model has only some of the states through which a real cycle may run, and the metal has to lose its halogens and organic ligands before it joins the film. That can decide the outcome, so a lack of growth may be false. At 450 °C in r²SCAN+rVV10; 425 to 450 °C in optB88-vdW; 500 °C in RPBE the deposit has over 1.25 N for each Ta, so it's partly or wholly a higher nitride, though within 9 at.% of TaN. TaI4 leaves as fast as its vapour pressure in the model allows at 150 °C in rev-vdW-DF2; 200 to 225 °C in optB88-vdW. That rate is an upper bound, and the pressure can be several powers of ten off, so any etching, onset or end of growth there is unsure. In rev-vdW-DF2 TaI5's dose is over 10,000 times its vapour pressure at 50 °C, so it would probably just condense there. The model doesn't let it, so any growth there may be false. In rev-vdW-DF2 at 375 °C more of the metal goes into Ta5N6 than into TaN. It counts as the film because the whole deposit is within 9 at.% of its composition. In rev-vdW-DF2 at 325 to 400 °C a dose converts or removes nearly all of the main solid in the one layer within reach, so with a deeper reach it might go on.", "rev-vdW-DF2": 75.0, "r²SCAN+rVV10": 0.0, "optB88-vdW": 0.0, "RPBE": 0.0}], "agreement": {"margin": 25.0, "all methods but RPBE": {"on_each_member's_sign": {"agree": 0, "disagree": 0, "too_close_to_tell": 10}, "on_each_pair's_order": {"agree": 0, "disagree": 0, "too_close_to_tell": 45}}, "all methods": {"on_each_member's_sign": {"agree": 0, "disagree": 0, "too_close_to_tell": 10}, "on_each_pair's_order": {"agree": 0, "disagree": 0, "too_close_to_tell": 45}}, "r²SCAN+rVV10 against rev-vdW-DF2": {"on_each_member's_sign": {"agree": 0, "disagree": 0, "too_close_to_tell": 10}, "on_each_pair's_order": {"agree": 0, "disagree": 0, "too_close_to_tell": 45}, "mean_difference": -17.5, "mean_absolute_difference_as_percent_of_the_mean_size": null, "mean_absolute_difference_in_changes_between_members_as_percent_of_their_mean_size": 100.0}, "optB88-vdW against rev-vdW-DF2": {"on_each_member's_sign": {"agree": 0, "disagree": 0, "too_close_to_tell": 10}, "on_each_pair's_order": {"agree": 0, "disagree": 0, "too_close_to_tell": 45}, "mean_difference": -17.5, "mean_absolute_difference_as_percent_of_the_mean_size": null, "mean_absolute_difference_in_changes_between_members_as_percent_of_their_mean_size": 100.0}, "RPBE against rev-vdW-DF2": {"on_each_member's_sign": {"agree": 0, "disagree": 0, "too_close_to_tell": 10}, "on_each_pair's_order": {"agree": 0, "disagree": 0, "too_close_to_tell": 45}, "mean_difference": -17.5, "mean_absolute_difference_as_percent_of_the_mean_size": null, "mean_absolute_difference_in_changes_between_members_as_percent_of_their_mean_size": 100.0}}}]}